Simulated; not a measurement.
{"formula": "ZnIn3AsTe4", "space_group": "P1", "property": "infrared spectrum", "method": {"name": "r²SCAN+rVV10, from the harmonic vibrations at Γ and the Born charges, with the response to a field in r²SCAN", "program": "dft", "known_error": "In our tests of r²SCAN on 200 measured infrared and Raman lines of 41 crystals, half of the frequencies were within 1.6% and nine in ten within 7%, soft ones worst, but no intensity was compared with a measurement."}, "notes": ["By symmetry, the optical modes are 24A, seen in both Raman and infrared spectra.", "Only a few kinds of bond are examined in naming a mode's motion, so it may also stretch others.", "The lines are at their harmonic, transverse frequencies. Stability away from Γ wasn't calculated. Intensities are areas, averaged over directions and for a mole of the formula as it's written. A relative one has the largest as 100. Only the main shares of the kinetic energy are given.", "The values leave out spin–orbit coupling.", "The remaining notes are on the crystal's structure and ground state.", "Without spin–orbit coupling, a narrow gap in r²SCAN+rVV10 of a compound of Sb, Te, Hg or Tl can be too wide as well as too narrow.", "With spin–orbit coupling a gap in r²SCAN+rVV10 is usually too narrow, so it needn't be nearer the real one than the gap without."], "caution": "Some of these results are doubtful; see the notes after them.", "values": {"infrared_active_lines": 24, "strongest_line_cm-1": 159, "its_intensity_km_per_mol": 197, "total_intensity_km_per_mol": 1324, "highest_polar_longitudinal_frequency_cm-1": 230, "lines": [{"frequency_cm-1": 55, "symmetry": "A", "relative_intensity": 0, "raman_active": true, "kinetic_energy": "In 53%, Te 43%"}, {"frequency_cm-1": 57, "symmetry": "A", "relative_intensity": 0, "raman_active": true, "kinetic_energy": "Te 49%, In 34%"}, {"frequency_cm-1": 59, "symmetry": "A", "relative_intensity": 1, "raman_active": true, "kinetic_energy": "Te 52%, In 38%"}, {"frequency_cm-1": 62, "symmetry": "A", "relative_intensity": 4, "raman_active": true, "kinetic_energy": "Te 54%, In 33%"}, {"frequency_cm-1": 68, "symmetry": "A", "relative_intensity": 3, "raman_active": true, "kinetic_energy": "Te 41%, In 40%"}, {"frequency_cm-1": 69, "symmetry": "A", "relative_intensity": 3, "raman_active": true, "kinetic_energy": "In 47%, Te 36%"}, {"frequency_cm-1": 72, "symmetry": "A", "relative_intensity": 1, "raman_active": true, "kinetic_energy": "Te 50%, In 33%, Zn 15%"}, {"frequency_cm-1": 73, "symmetry": "A", "relative_intensity": 2, "raman_active": true, "kinetic_energy": "Te 43%, In 34%"}, {"frequency_cm-1": 90, "symmetry": "A", "relative_intensity": 0, "raman_active": true, "kinetic_energy": "Te 87%"}, {"frequency_cm-1": 129, "symmetry": "A", "relative_intensity": 6, "raman_active": true, "kinetic_energy": "Te 70%"}, {"frequency_cm-1": 132, "symmetry": "A", "relative_intensity": 9, "raman_active": true, "kinetic_energy": "Te 77%"}, {"frequency_cm-1": 132, "symmetry": "A", "relative_intensity": 5, "raman_active": true, "kinetic_energy": "Te 79%"}, {"frequency_cm-1": 151, "symmetry": "A", "relative_intensity": 26, "raman_active": true, "kinetic_energy": "In 44%, Te 42%"}, {"frequency_cm-1": 155, "symmetry": "A", "relative_intensity": 92, "raman_active": true, "kinetic_energy": "Te 38%, In 34%, Zn 27%"}, {"frequency_cm-1": 159, "symmetry": "A", "relative_intensity": 100, "raman_active": true, "kinetic_energy": "Te 44%, In 36%, Zn 20%"}, {"frequency_cm-1": 161, "symmetry": "A", "relative_intensity": 45, "raman_active": true, "kinetic_energy": "In 53%, Te 44%"}, {"frequency_cm-1": 164, "symmetry": "A", "relative_intensity": 88, "raman_active": true, "kinetic_energy": "In 52%, Te 42%"}, {"frequency_cm-1": 166, "symmetry": "A", "relative_intensity": 11, "raman_active": true, "kinetic_energy": "In 51%, Te 34%"}, {"frequency_cm-1": 170, "symmetry": "A", "relative_intensity": 21, "raman_active": true, "kinetic_energy": "In 46%, Te 33%, Zn 21%"}, {"frequency_cm-1": 171, "symmetry": "A", "relative_intensity": 26, "raman_active": true, "kinetic_energy": "In 52%, Te 46%"}, {"frequency_cm-1": 174, "symmetry": "A", "relative_intensity": 33, "raman_active": true, "kinetic_energy": "Zn 60%, Te 35%"}, {"frequency_cm-1": 216, "symmetry": "A", "relative_intensity": 56, "raman_active": true, "kinetic_energy": "As 67%, In 31%", "motion": "stretches In–As"}, {"frequency_cm-1": 218, "symmetry": "A", "relative_intensity": 69, "raman_active": true, "kinetic_energy": "As 67%, In 30%", "motion": "stretches In–As"}, {"frequency_cm-1": 223, "symmetry": "A", "relative_intensity": 70, "raman_active": true, "kinetic_energy": "As 63%, Zn 25%", "motion": "stretches Zn–As"}]}, "structure": {"cell": {"a": 6.144, "b": 7.514, "c": 7.537, "alpha": 80.52, "beta": 65.92, "gamma": 65.89}, "sites": [["Zn", "1a", 0, 0, 0], ["In", "1a", 0.2187, 0.3897, 0.1859], ["In", "1a", 0.6089, 0.192, 0.6133], ["In", "1a", 0.7928, 0.5871, 0.8097], ["As", "1a", 0.6764, 0.2766, 0.9063], ["Te", "1a", 0.085, 0.062, 0.2972], ["Te", "1a", 0.2682, 0.5254, 0.493], ["Te", "1a", 0.4283, 0.8893, 0.685], ["Te", "1a", 0.8185, 0.7157, 0.127]], "relaxed_in": "r²SCAN+rVV10", "starting_structure": "a guess, made by putting other elements into another crystal's structure, and relaxing or resizing it with learned potentials"}, "ground_state": {"method": "r²SCAN+rVV10", "program": "dft", "energy_above_hull_meV_per_atom": 1, "magnetic_order": "none"}, "notes_on_the_results": {"notes": ["The second strongest line, at 155 cm⁻¹, is 92% as strong as the strongest, so a small error could make them change places.", "The Born charges, as means over directions and each element's atoms, are 2.03 for Zn, 2.68 for In, −2.10 for As and −1.99 for Te. A line's dipole needn't follow from the mean Born charges, since their principal values run from −2.62 to −0.96 for Te."]}, "run_times": {"this_property": ["r²SCAN+rVV10 finite-difference Γ-point phonons with their ground state (9 atoms, 80 k-points): 7.0 min on 16 vCPUs (Intel Xeon).", "r²SCAN DFPT permittivity and Born charges with their ground state (9 atoms, 80 k-points, 252-point k-mesh for the density and further k-points of its own for the field's response): 7.3 min on 16 vCPUs (Intel Xeon).", "Together these used 3.8 vCPU-hours."]}}